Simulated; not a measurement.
{"material": "Fm-3m SrO(100) on Fm-3m Cs₂TeBr₆(100)", "family": "junctions of semiconductors and insulators", "design": {"substrate": "Cs2TeBr6", "film": "SrO", "fit": 1}, "method": "One abrupt interface between two stoichiometric slabs in vacuum, at 0 K, with the film strained to the substrate. Indices are on the axes of each space group's standard setting. Each crystal was relaxed beforehand in r²SCAN+rVV10 in VASP. The learned potential PET-MAD ranked its faces and endings, and with D3 chose the arrangement, and but for magnetic metals and some other magnets set the film's thinning and inner displacements and each slab's far face, which DFT holds as they are. r²SCAN+rVV10 in our DFT code (PAW, 480 eV, dipole correction) relaxed up to 6 Å on each side of the interface, and the same atoms of each slab alone, for up to three pairs of endings. The values are those of the pair with the highest work of separation less the cost of its two cuts, which is the potential's less what the bare slabs gain in DFT. Band edges are those of the unstrained bulk crystals in HSE06, plus any spin–orbit shift from r²SCAN in VASP, lined up by the atoms' potentials in each slab's middle, and followed to the interface along any field there.", "check_against_measurements": {"summary": "The valence offsets were compared with published measurements on 103 pairs, whatever face was measured, and the conduction offsets on 40, many of them derived from measured gaps. They were 0.91 and 0.93 eV off (root mean square). Half of the valence offsets were within 0.38 eV, but 19 missed by over 1 eV, and the worst by 3.9 eV. Sorted afterwards, those with a face that is said to be made neutral by a partly filled plane, or with a warning of a field, did no better than predicting no change, and those with a gap of over 6 eV were about 1.2 eV off. The work and the dipole are unchecked. About a fifth of the library was added after this comparison: most of its magnets, ordered alloys and semimetals, every crystal of over 24 atoms, and those with Pr, Nd or a noble gas.", "properties": {"valence offset": {"bar": "missed, with a mean error in a change of 0.92 eV, against a bar of 0.35 and 1.76 for predicting no change", "least_change_taken_as_resolved": "0.95 eV"}, "conduction offset": {"bar": "missed, with a mean error in a change of 0.70 eV, against a bar of 0.35 and 1.42 for predicting no change", "least_change_taken_as_resolved": "0.95 eV"}}}, "known_limit": "Our DFT code often warns that a k-mesh, which is shifted off Γ, lacks the crystal's symmetry. For 107 bulk crystals with that warning, the HSE06 gaps were within 0.1 eV of VASP's. Its effect on the slabs is untested.", "warnings": ["Nothing tests how far the two crystals would react in time, or whether this interface could be grown. Other faces, endings or oxygen contents can give very different values."], "caution": "Some of these results are doubtful; see the notes after them.", "substrate": {"formula": "Cs2TeBr6", "space_group": "Fm-3m", "lattice_lengths_A": [10.878, 10.878, 10.878], "face": "(100)", "cells_in_the_ending": 1, "outer_planes_before_relaxing": "CsBr, TeBr₄ at 2.7 Å (the cut goes through a plane of Cs₂Br₂, and leaves it partly filled, with CsBr)", "on_the_relaxed_bare_face": "each element's outermost atom lies at a depth of 0.0 Å for Br, 0.4 Å for Cs and 2.7 Å for Te", "hse06_gap_eV": 2.44, "r2scan_rvv10_gap_without_spin_orbit_coupling_eV": 2.11, "spin_orbit_coupling_included": true, "bare_ionisation_energy_eV": 5.43, "bare_electron_affinity_eV": 3.0}, "film": {"formula": "SrO", "space_group": "Fm-3m", "lattice_lengths_A": [5.149, 5.149, 5.149], "face": "(100)", "cells_in_the_ending": 1, "outer_planes_before_relaxing": "SrO, SrO at 2.6 Å", "on_the_relaxed_bare_face": "each element's outermost atom lies at a depth of 0.0 Å for Sr and 0.1 Å for O", "note": "The lattice lengths are the unstrained crystal's, and the bare levels the strained film's.", "hse06_gap_eV": 4.77, "r2scan_rvv10_gap_without_spin_orbit_coupling_eV": 3.75, "spin_orbit_coupling_included": true, "bare_ionisation_energy_eV": 4.77, "bare_electron_affinity_eV": -0.0}, "fit": "9 cells of SrO(100) on 2 of Cs₂TeBr₆(100), with [01-1] along [001], in 118.3 Å² and 198 atoms; the film is strained by −0.4% and −0.4% in the plane and +0.4% along its normal", "values": {"valence_offset_eV": 0.51, "conduction_offset_eV": 2.85, "work_of_separation_J_per_m2": 0.19, "shortest_distance_across_A": 3.37, "interface_dipole_eV": -0.15, "alignment": "staggered (type II), with the lower conduction edge in Cs₂TeBr₆ and the higher valence edge in SrO"}, "standard_errors": {}, "definitions": {"valence_offset_eV": "The film's valence edge less the substrate's.", "conduction_offset_eV": "The film's conduction edge less the substrate's.", "work_of_separation_J_per_m2": "The energy to part the interface into two relaxed slabs, with the film still strained.", "shortest_distance_across_A": "The shortest distance between an atom of the substrate and one of the film.", "interface_dipole_eV": "How far joining raises the film's levels against the substrate's, from where a common vacuum level puts them."}, "search": ["the learned potential PET-MAD, with D3's dispersion, relaxed 32 placings, and has a work of separation of 0.25 J/m² for this one", "Cs₂TeBr₆ ends, before relaxing and in one cell of its face, in CsBr, TeBr₄ at 2.7 Å (the cut goes through a plane of Cs₂Br₂, and leaves it partly filled, with CsBr)", "SrO ends, before relaxing and in one cell of its face, in SrO, SrO at 2.6 Å"], "other_endings": [], "bonding": "shortest distance across 3.37 Å (Sr–Br, the film's atom first); contacts within 1.17 times their covalent radii and 0.7 Å of both atoms' shortest: Sr–Br 3.4 per nm² at 3.37–3.48 Å, O–Cs 1.7 per nm² at 3.43–3.52 Å, Sr–Cs 1.7 per nm² at 3.75–3.78 Å", "structure": {"cell_A": [[7.692, 7.692, 0.0], [-7.692, 7.692, 0.0], [0.0, 0.0, 53.76]], "symbols": "Cs Br Te Br Br Br Br Br Cs Cs Br Te Br Br Br Br Br Cs Cs Br Te Br Br Br Br Br Cs Cs Br Te Br Br Br Br Br Cs Cs Br Te Br Br Br Br Br Cs Cs Br Te Br Br Br Br Br Cs Cs Br Te Br Br Br Br Br Cs Cs Br Te Br Br Br Br Br Cs Sr O Sr O Sr O Sr O Sr O Sr O Sr O Sr O Sr O Sr O Sr O Sr O Sr O Sr O Sr O Sr O Sr O Sr O Sr O Sr O Sr O Sr O Sr O Sr O Sr O Sr O Sr O Sr O Sr O Sr O Sr O Sr O Sr O Sr O Sr O Sr O Sr O Sr O Sr O Sr O Sr O Sr O Sr O Sr O Sr O Sr O Sr O Sr O Sr O Sr O Sr O Sr O Sr O Sr O Sr O Sr O Sr O Sr O Sr O Sr O Sr O Sr O Sr O", "substrate_atoms": 72, "positions_from_the_learned_potential_A": [[-3.85, 7.69, 7.12], [3.85, 3.85, 6.68], [-3.84, 11.54, 9.43], [1.93, 5.76, 9.5], [-1.93, 9.61, 9.49], [-5.76, 9.62, 9.49], [-1.92, 13.46, 9.49], [-3.84, 11.54, 12.14], [0.01, 3.84, 12.19], [-3.84, 7.69, 12.24], [0.0, 15.38, 12.22], [0.0, 0.0, 14.94], [-1.92, 9.61, 14.94], [1.92, 5.77, 14.94], [-1.92, 13.46, 14.94], [1.92, 1.92, 14.94], [-7.69, 7.69, 17.66], [-3.85, 7.69, 17.66], [0.0, 3.85, 17.66], [3.85, 3.85, 17.67], [3.85, 3.85, 20.38], [1.93, 5.77, 20.38], [-1.93, 9.62, 20.38], [-5.77, 9.62, 20.38], [-1.93, 13.46, 20.38], [-3.85, 11.53, 23.12], [-0.0, 3.85, 23.01], [-3.85, 7.68, 23.06], [-7.68, 7.7, 23.19], [7.68, 7.69, 25.83], [-1.96, 9.58, 25.81], [1.93, 5.79, 25.79], [5.73, 5.8, 25.77], [-5.75, 9.57, 25.83], [0.06, 7.7, 28.7], [0.07, 3.85, 28.05], [3.85, 7.69, 7.12], [-3.85, 3.85, 6.68], [-3.84, 3.85, 9.43], [-5.76, 5.76, 9.5], [5.76, 9.61, 9.49], [1.93, 9.62, 9.49], [-1.92, 5.76, 9.49], [-3.84, 3.85, 12.14], [0.01, 11.53, 12.19], [3.85, 7.69, 12.24], [0.0, 7.69, 12.22], [-0.0, 7.69, 14.94], [-1.92, 1.92, 14.94], [1.92, 13.46, 14.94], [-1.92, 5.77, 14.94], [1.92, 9.61, 14.94], [0.0, 7.69, 17.66], [3.85, 7.69, 17.66], [0.0, 11.54, 17.66], [3.85, 11.54, 17.67], [3.85, 11.54, 20.38], [1.93, 13.46, 20.38], [5.77, 9.62, 20.38], [1.93, 9.62, 20.38], [-1.93, 5.77, 20.38], [3.84, 11.54, 23.12], [-0.01, 11.53, 22.99], [3.84, 7.7, 23.05], [-0.02, 7.68, 23.2], [-0.01, 7.69, 25.83], [-1.92, 1.93, 25.79], [1.89, 13.45, 25.81], [-1.92, 5.77, 25.82], [1.9, 9.62, 25.79], [7.6, 7.65, 28.69], [-0.11, 11.54, 28.05], [1.18, 11.37, 47.08], [3.74, 11.37, 47.0], [3.74, 11.37, 44.52], [1.18, 11.37, 44.52], [1.18, 11.37, 41.93], [3.74, 11.37, 41.93], [3.74, 11.37, 39.35], [1.18, 11.37, 39.35], [1.18, 11.37, 36.76], [3.74, 11.37, 36.76], [3.74, 11.37, 34.19], [1.17, 11.37, 34.21], [1.2, 11.37, 31.7], [3.74, 11.37, 31.71], [-3.95, 6.24, 47.08], [-1.39, 6.24, 47.0], [-1.38, 6.25, 44.52], [-3.95, 6.24, 44.52], [-3.95, 6.25, 41.93], [-1.38, 6.25, 41.93], [-1.38, 6.25, 39.35], [-3.95, 6.25, 39.35], [-3.95, 6.25, 36.76], [-1.38, 6.25, 36.76], [-1.38, 6.26, 34.18], [-3.95, 6.24, 34.19], [-3.95, 6.25, 31.59], [-1.4, 6.21, 31.74], [-1.38, 8.81, 47.08], [1.18, 8.8, 47.0], [1.18, 8.81, 44.52], [-1.39, 8.81, 44.52], [-1.38, 8.81, 41.93], [1.18, 8.81, 41.93], [1.18, 8.81, 39.35], [-1.38, 8.81, 39.35], [-1.38, 8.81, 36.76], [1.18, 8.81, 36.76], [1.17, 8.79, 34.19], [-1.39, 8.82, 34.19], [-1.37, 8.78, 31.53], [1.2, 8.83, 31.78], [3.74, 8.81, 47.08], [6.31, 8.8, 47.0], [6.31, 8.81, 44.52], [3.74, 8.81, 44.52], [3.74, 8.81, 41.93], [6.31, 8.81, 41.93], [6.31, 8.81, 39.35], [3.74, 8.81, 39.35], [3.74, 8.81, 36.76], [6.31, 8.81, 36.76], [6.31, 8.79, 34.19], [3.74, 8.81, 34.2], [3.74, 8.8, 31.59], [6.29, 8.83, 31.77], [-1.38, 3.68, 47.08], [1.18, 3.68, 47.0], [1.18, 3.68, 44.52], [-1.39, 3.68, 44.52], [-1.38, 3.68, 41.93], [1.18, 3.68, 41.93], [1.18, 3.68, 39.35], [-1.38, 3.68, 39.35], [-1.38, 3.68, 36.76], [1.18, 3.68, 36.76], [1.19, 3.68, 34.14], [-1.38, 3.68, 34.21], [-1.41, 3.67, 31.69], [1.16, 3.68, 31.6], [1.18, 6.24, 47.08], [3.74, 6.24, 47.0], [3.74, 6.25, 44.52], [1.18, 6.24, 44.52], [1.18, 6.25, 41.93], [3.74, 6.25, 41.93], [3.74, 6.25, 39.35], [1.18, 6.25, 39.35], [1.18, 6.25, 36.76], [3.74, 6.25, 36.76], [3.74, 6.25, 34.15], [1.18, 6.23, 34.19], [1.17, 6.28, 31.54], [3.74, 6.24, 31.68], [-1.38, 13.94, 47.08], [1.18, 13.93, 47.0], [1.18, 13.94, 44.52], [-1.39, 13.94, 44.52], [-1.38, 13.94, 41.93], [1.18, 13.94, 41.93], [1.18, 13.94, 39.35], [-1.38, 13.94, 39.35], [-1.38, 13.94, 36.76], [1.18, 13.94, 36.76], [1.18, 13.95, 34.18], [-1.39, 13.93, 34.19], [-1.37, 13.97, 31.54], [1.2, 13.9, 31.76], [-6.51, 8.81, 47.08], [-3.95, 8.8, 47.0], [-3.95, 8.81, 44.52], [-6.51, 8.81, 44.52], [-6.51, 8.81, 41.93], [-3.95, 8.81, 41.93], [-3.95, 8.81, 39.35], [-6.51, 8.81, 39.35], [-6.51, 8.81, 36.76], [-3.95, 8.81, 36.76], [-3.95, 8.81, 34.15], [-6.51, 8.82, 34.19], [-6.52, 8.78, 31.53], [-3.95, 8.81, 31.68], [-3.95, 11.37, 47.08], [-1.39, 11.37, 47.0], [-1.38, 11.37, 44.52], [-3.95, 11.37, 44.52], [-3.95, 11.37, 41.93], [-1.38, 11.37, 41.93], [-1.38, 11.37, 39.35], [-3.95, 11.37, 39.35], [-3.95, 11.37, 36.76], [-1.38, 11.37, 36.76], [-1.39, 11.37, 34.14], [-3.95, 11.37, 34.16], [-3.94, 11.37, 31.58], [-1.36, 11.37, 31.61]], "relaxed_positions_A": [[-3.85, 7.69, 7.12], [3.85, 3.85, 6.68], [-3.84, 11.54, 9.43], [1.93, 5.76, 9.5], [-1.93, 9.61, 9.49], [-5.76, 9.62, 9.49], [-1.92, 13.46, 9.49], [-3.84, 11.54, 12.14], [0.01, 3.84, 12.19], [-3.84, 7.69, 12.24], [0.0, 15.38, 12.22], [0.0, 0.0, 14.94], [-1.92, 9.61, 14.94], [1.92, 5.77, 14.94], [-1.92, 13.46, 14.94], [1.92, 1.92, 14.94], [-7.69, 7.69, 17.66], [-3.85, 7.69, 17.66], [0.0, 3.85, 17.66], [3.85, 3.85, 17.67], [3.85, 3.85, 20.38], [1.93, 5.77, 20.38], [-1.93, 9.62, 20.38], [-5.77, 9.62, 20.38], [-1.93, 13.46, 20.38], [-3.85, 11.53, 23.1], [0.0, 3.85, 23.11], [-3.85, 7.67, 23.15], [-7.68, 7.7, 23.15], [7.67, 7.7, 25.85], [-1.96, 9.58, 25.83], [1.94, 5.8, 25.81], [5.73, 5.8, 25.78], [-5.76, 9.58, 25.84], [0.15, 7.78, 28.65], [0.16, 3.85, 28.23], [3.85, 7.69, 7.12], [-3.85, 3.85, 6.68], [-3.84, 3.85, 9.43], [-5.76, 5.76, 9.5], [5.76, 9.61, 9.49], [1.93, 9.62, 9.49], [-1.92, 5.76, 9.49], [-3.84, 3.85, 12.14], [0.01, 11.53, 12.19], [3.85, 7.69, 12.24], [0.0, 7.69, 12.22], [0.0, 7.69, 14.94], [-1.92, 1.92, 14.94], [1.92, 13.46, 14.94], [-1.92, 5.77, 14.94], [1.92, 9.61, 14.94], [0.0, 7.69, 17.66], [3.85, 7.69, 17.66], [0.0, 11.54, 17.66], [3.85, 11.54, 17.67], [3.85, 11.54, 20.38], [1.93, 13.46, 20.38], [5.77, 9.62, 20.38], [1.93, 9.62, 20.38], [-1.93, 5.77, 20.38], [3.85, 11.55, 23.1], [-0.01, 11.54, 23.1], [3.83, 7.71, 23.12], [-0.02, 7.68, 23.15], [0.0, 7.7, 25.87], [-1.9, 1.95, 25.8], [1.88, 13.45, 25.85], [-1.9, 5.76, 25.88], [1.89, 9.65, 25.8], [7.54, 7.71, 28.63], [-0.19, 11.56, 28.2], [1.18, 11.36, 47.02], [3.74, 11.36, 46.95], [3.75, 11.37, 44.47], [1.18, 11.36, 44.46], [1.18, 11.37, 41.88], [3.75, 11.37, 41.88], [3.75, 11.37, 39.29], [1.18, 11.37, 39.29], [1.18, 11.37, 36.71], [3.75, 11.37, 36.71], [3.75, 11.36, 34.15], [1.18, 11.37, 34.13], [1.21, 11.36, 31.67], [3.74, 11.36, 31.66], [-3.95, 6.24, 47.02], [-1.38, 6.23, 46.95], [-1.38, 6.24, 44.47], [-3.95, 6.24, 44.46], [-3.95, 6.24, 41.88], [-1.38, 6.24, 41.88], [-1.38, 6.24, 39.29], [-3.95, 6.24, 39.29], [-3.95, 6.24, 36.71], [-1.38, 6.24, 36.71], [-1.38, 6.25, 34.14], [-3.95, 6.24, 34.11], [-3.95, 6.24, 31.56], [-1.39, 6.21, 31.67], [-1.38, 8.8, 47.02], [1.18, 8.79, 46.95], [1.18, 8.8, 44.47], [-1.38, 8.8, 44.46], [-1.38, 8.8, 41.88], [1.18, 8.8, 41.88], [1.18, 8.8, 39.29], [-1.38, 8.8, 39.29], [-1.38, 8.8, 36.71], [1.18, 8.8, 36.71], [1.18, 8.79, 34.15], [-1.38, 8.81, 34.1], [-1.38, 8.78, 31.54], [1.19, 8.82, 31.7], [3.74, 8.8, 47.02], [6.31, 8.79, 46.95], [6.31, 8.8, 44.47], [3.74, 8.8, 44.46], [3.75, 8.8, 41.88], [6.31, 8.8, 41.88], [6.31, 8.8, 39.29], [3.75, 8.8, 39.29], [3.75, 8.8, 36.71], [6.31, 8.8, 36.71], [6.31, 8.79, 34.15], [3.75, 8.8, 34.11], [3.75, 8.8, 31.55], [6.3, 8.82, 31.69], [-1.38, 3.67, 47.02], [1.18, 3.67, 46.95], [1.18, 3.67, 44.47], [-1.38, 3.67, 44.46], [-1.38, 3.67, 41.88], [1.18, 3.67, 41.88], [1.18, 3.67, 39.29], [-1.38, 3.67, 39.29], [-1.38, 3.67, 36.71], [1.18, 3.67, 36.71], [1.19, 3.67, 34.11], [-1.37, 3.67, 34.13], [-1.42, 3.67, 31.67], [1.16, 3.68, 31.5], [1.18, 6.24, 47.02], [3.74, 6.23, 46.95], [3.75, 6.24, 44.47], [1.18, 6.24, 44.46], [1.18, 6.24, 41.88], [3.75, 6.24, 41.88], [3.75, 6.24, 39.29], [1.18, 6.24, 39.29], [1.18, 6.24, 36.71], [3.75, 6.24, 36.71], [3.75, 6.24, 34.13], [1.18, 6.22, 34.1], [1.18, 6.27, 31.56], [3.75, 6.23, 31.65], [-1.38, 13.93, 47.02], [1.18, 13.92, 46.95], [1.18, 13.93, 44.47], [-1.38, 13.93, 44.46], [-1.38, 13.93, 41.88], [1.18, 13.93, 41.88], [1.18, 13.93, 39.29], [-1.38, 13.93, 39.29], [-1.38, 13.93, 36.71], [1.18, 13.93, 36.71], [1.18, 13.94, 34.14], [-1.38, 13.92, 34.1], [-1.38, 13.96, 31.55], [1.19, 13.9, 31.68], [-6.51, 8.8, 47.02], [-3.95, 8.79, 46.95], [-3.95, 8.8, 44.47], [-6.51, 8.8, 44.46], [-6.51, 8.8, 41.88], [-3.95, 8.8, 41.88], [-3.95, 8.8, 39.29], [-6.51, 8.8, 39.29], [-6.51, 8.8, 36.71], [-3.95, 8.8, 36.71], [-3.94, 8.8, 34.12], [-6.51, 8.81, 34.1], [-6.51, 8.78, 31.54], [-3.95, 8.81, 31.65], [-3.95, 11.36, 47.02], [-1.38, 11.36, 46.95], [-1.38, 11.37, 44.47], [-3.95, 11.36, 44.46], [-3.95, 11.37, 41.88], [-1.38, 11.37, 41.88], [-1.38, 11.37, 39.29], [-3.95, 11.37, 39.29], [-3.95, 11.37, 36.71], [-1.38, 11.37, 36.71], [-1.39, 11.36, 34.11], [-3.95, 11.37, 34.08], [-3.94, 11.37, 31.55], [-1.36, 11.37, 31.51]], "largest_force_eV_per_A": 0.053}, "notes_on_the_results": {"warnings": ["Cs₂TeBr₆'s bare levels, and so the dipole, are those of its partly filled plane, and may be far from a real surface's. So may the line-up, where the crystals hardly bond."]}, "run_times": ["structure search with the learned potential PET-MAD and D3 (198 atoms): 314 s on 16 vCPUs (AMD EPYC).", "r²SCAN+rVV10 potentials and edges of a bulk crystal in our DFT code, 2 runs (2 to 9 atoms): 5 to 6 s each on 16 vCPUs (AMD EPYC, Intel Xeon).", "HSE06 band edges of a bulk crystal in our DFT code, 2 runs (2 to 9 atoms): 6 to 14 s each on 16 vCPUs (AMD EPYC, Intel Xeon).", "r²SCAN+rVV10 relaxation of a slab in our DFT code, 3 runs (72 to 198 atoms): 51 to 1,062 s each on 16 vCPUs (AMD EPYC, Intel Xeon).", "r²SCAN+rVV10 single point of a slab in our DFT code, 3 runs (72 to 198 atoms): 55 to 231 s each on 16 vCPUs (AMD EPYC, Intel Xeon)."]}